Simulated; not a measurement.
{"property": "segregation of a dopant, solute or vacancy to a planar fault", "host": "InAs", "host_structure": "zinc-blende", "fault": "coherent twin boundary on (1 1 1)", "guest": "Fe on a site of In, neutral", "series": ["Guests on sites of In at the coherent twin boundary on (1 1 1) in zinc-blende InAs"], "definition": "A segregation energy is that of the cell with the guest at a site, less that with it at the reference, 8.4 Å from the fault's middle. A negative one means that the fault binds the guest. The twin is a rotated one, which keeps the crystal's polarity. The record is for this charge alone, which needn't be the stable one.", "method": "r²SCAN, with plane waves and PAW, in a fixed periodic cell of 240 sites, in which the faults lie 18 Å apart and the guest 15.0 Å from its images. The learned potential PET-MAD, which knows no charge, relaxed 20 starts, with the guest or its neighbours pushed off each site. r²SCAN relaxed every atom, from each ideal site, shaken and without symmetry. The plane waves faded out smoothly about a cutoff of 510 eV, with Gaussian smearing of 0.01 eV, and energies are taken to zero width. The k-mesh was 2×2×1, shifted off Γ. The DFT code's search for lower electronic states ran on each final structure, and included magnetic ones. HSE06 and PBEsol repeated the main sites as single points on r²SCAN's structures, at 390 and 390 eV. The structures were scaled by 0.996 for PBEsol, which brings the pure host to that functional's own volume. There is no spin–orbit coupling, and no vibration or temperature. Neighbours are listed out to 3.23 Å, or to 1.22 times the nearest one's distance if that is more.", "known_errors": "No segregation energy has been checked against a measurement. Wider or longer cells moved ten guests' energies by 0.003 eV (3%) on average, and at most by 0.019. A search with about three times the starts, and harder shakes, changed one of 32 cases drawn at random by over 0.01 eV: an interstitial H, by 0.08. None of those guests had a lone pair.", "segregation_energy_on_the_site_nearest_the_fault's_middle_eV": {"r2SCAN": -0.009, "HSE06": -0.009, "PBEsol": -0.016}, "agreement": "A method is within 0.01 of zero, so the sign is unsure. They span 0.007, or 62% of their mean size.", "sites": [{"height_ang": -1.33, "segregation_energy_eV": {"r2SCAN": -0.009, "HSE06": -0.009, "PBEsol": -0.016}, "r2SCAN": {"without_the_guest": {"stacking": "hexagonal", "neighbours_ang": "3 As at 2.647, 1 As at 2.654", "bader_charge_e": 0.85}, "neighbours_ang": "4 As at 2.465", "move_off_the_site_ang": 0.01, "bader_charge_e": 0.87, "moment_muB": 3.67, "gap_on_a_mesh_that_misses_the_band_edges_eV": 0.76}}, {"height_ang": 2.21, "segregation_energy_eV": {"r2SCAN": 0.001, "HSE06": -0.002, "PBEsol": 0.0}, "r2SCAN": {"without_the_guest": {"stacking": "cubic", "neighbours_ang": "4 As at 2.645", "bader_charge_e": 0.85}, "neighbours_ang": "4 As at 2.463", "move_off_the_site_ang": 0.0, "bader_charge_e": 0.87, "moment_muB": 3.68, "gap_on_a_mesh_that_misses_the_band_edges_eV": 0.77}}, {"height_ang": -4.86, "segregation_energy_eV": {"r2SCAN": -0.003}, "r2SCAN": {"without_the_guest": {"stacking": "cubic", "neighbours_ang": "4 As at 2.645", "bader_charge_e": 0.85}, "neighbours_ang": "1 As at 2.458, 3 As at 2.463", "move_off_the_site_ang": 0.0, "bader_charge_e": 0.87, "moment_muB": 3.67, "gap_on_a_mesh_that_misses_the_band_edges_eV": 0.76}}, {"height_ang": 5.73, "segregation_energy_eV": {"r2SCAN": 0.002}, "r2SCAN": {"without_the_guest": {"stacking": "cubic", "neighbours_ang": "4 As at 2.645", "bader_charge_e": 0.84}, "neighbours_ang": "4 As at 2.462", "move_off_the_site_ang": 0.0, "bader_charge_e": 0.87, "moment_muB": 3.67, "gap_on_a_mesh_that_misses_the_band_edges_eV": 0.77}}, {"height_ang": -8.38, "role": "the reference", "stands_at_eV": 0.0, "r2SCAN": {"without_the_guest": {"stacking": "cubic", "neighbours_ang": "4 As at 2.645", "bader_charge_e": 0.84}, "neighbours_ang": "4 As at 2.462", "move_off_the_site_ang": 0.0, "bader_charge_e": 0.87, "moment_muB": 3.67, "gap_on_a_mesh_that_misses_the_band_edges_eV": 0.77}}], "change_in_the_fault's_energy_for_each_percent_of_those_sites_mJ_per_m2": {"about": "It's an estimate for dilute guests spread at random, with no segregation. One part sums the energies on the 3 atomic planes of In nearest the fault, and is uncertain by about 0.1, from the reference alone. The other is from the clean fault's energies in the DFT code under biaxial strains of ±2%, as each per cent changes the lattice by −0.084%, taken as alike along all axes.", "r2SCAN": -0.3, "its_parts": {"from_the_sites": -0.1, "from_the_lattice": -0.2}}, "relaxation_volume_at_the_reference_from_the_cell's_pressure_r2SCAN_ang3": -14.3, "clean_fault_r2SCAN": {"energy_mJ_per_m2": 13.7, "expansion_along_the_normal_ang": 0.008, "volume_for_each_site_ang3": 28.51}, "perfect_crystal_r2SCAN": {"space_group": "F-43m (216)", "unstrained_cell_to_which_the_indices_refer": {"a_ang": 6.109, "b_ang": 6.109, "c_ang": 6.109, "alpha": 90.0, "beta": 90.0, "gamma": 90.0}, "bulk_modulus_at_fixed_shape_and_sites_GPa": 57, "unstrained_gap_eV": 0.09}, "structures_r2SCAN": {"about": "The atoms are those nearest the guest, in Å from it, with z along the fault's normal.", "cell_ang": [[12.959, -7.482, 0.0], [0.0, 14.964, 0.0], [0.0, 0.0, 35.287]], "at_a_height_of_-1.33_ang": ["Fe 0.000 0.000 0.000", "As -0.002 0.000 2.462", "As 2.011 1.161 -0.829", "As -0.001 -2.322 -0.829", "As -2.011 1.161 -0.829", "In 2.128 1.229 3.492", "In 2.138 3.698 -0.012", "In -0.002 -2.459 3.492", "In 2.134 -3.700 -0.012", "In -2.131 1.229 3.491", "In 4.272 0.002 -0.012", "In -2.133 -3.701 -0.011", "In -4.272 0.001 -0.013", "In -2.138 3.699 -0.013", "In -2.140 1.235 -3.486", "In 2.141 1.236 -3.487", "In 0.001 -2.472 -3.487"], "at_the_reference": ["Fe 0.000 0.000 0.000", "As 0.001 0.000 2.460", "As 2.013 1.162 -0.815", "As 0.000 -2.324 -0.815", "As -2.013 1.162 -0.816", "In 2.140 1.235 -3.474", "In 0.000 -2.471 -3.475", "In -2.140 1.235 -3.475", "In -2.128 -1.229 3.487", "In 2.130 -1.229 3.487", "In 0.001 2.458 3.487", "In 2.142 3.698 -0.004", "In 4.273 0.006 -0.004", "In -2.131 -3.704 -0.004", "In 2.131 -3.704 -0.004", "In -4.273 0.006 -0.004", "In -2.142 3.698 -0.004"]}, "run_times": ["r²SCAN relaxation of the perfect crystal, in the DFT code (2 atoms): 10 s on 8 vCPUs (AMD EPYC).", "r²SCAN relaxation of a fault, with single points of it and of the perfect crystal, in the DFT code (20 atoms): 141 s on 16 vCPUs (AMD EPYC).", "a search of a guest's sites and forms on the learned potential PET-MAD (240 atoms): 119 s on 16 vCPUs (AMD EPYC).", "r²SCAN runs of the wide cell without a guest, in the DFT code, 2 runs (240 atoms): 187 to 528 s each on 16 vCPUs (AMD EPYC, AMD EPYC 9755).", "r²SCAN relaxation and single point of a guest at one site, in the DFT code, 5 runs (240 atoms): 69 to 74 s each on one H100.", "HSE06 single points on r²SCAN's structures, in the DFT code (240 atoms): 300 s on one H100.", "PBEsol search for the perfect crystal's volume, in the DFT code (2 atoms): 4 s on 8 vCPUs (AMD EPYC).", "PBEsol single points on r²SCAN's structures, in the DFT code, 3 runs (240 atoms): 1,220 to 1,925 s each on 16 vCPUs (AMD EPYC 9755, Intel Xeon 6975P-C)."]}